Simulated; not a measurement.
{"film": "amorphous InGaZnO₄ of low density (4.75 g/cm³)", "defect": "one F in place of an O", "series": "F atoms in place of O in amorphous InGaZnO₄ of low density (4.75 g/cm³), from site to site", "method": "Plane-wave PAW DFT in our DFT code, at the one k-point (¼, ¼, ¼) and at the film's own fixed lattice. r²SCAN found the structures, with the middle of a smooth cutoff at 330 eV in the searches and then at 540 eV. HSE06, DD-PBE0 and HISS are single points at those structures, at 510 eV. DD-PBE0 has 1/ε∞ = 0.337 of exact exchange, by the film's calculated ε∞, and HISS is a double range-separated hybrid. An even number of electrons was relaxed without spin, and then tested for a lower magnetic state in r²SCAN, but not in the hybrids. \"HSE06, relaxed\" is no single point, but has each structure converged again in HSE06. At each charge DFT relaxed starting structures about the site. Where a first round of those gave a form of the wanted sort, with an even number of electrons, a learned potential proposed more. The lowest form of that sort was taken, which needn't be the lowest in the cell. Where hops were searched, it then settled, step by step, into any lower minimum that it reaches with its charge kept, either over less than 0.2 eV or, if that minimum is no hop away, by a way no higher than its lowest hop. The film wasn't annealed about it. At +1 it's the ion F⁻ at the chosen O's site, or within 2.5 Å of it. At −1, r²SCAN searched for a form that traps two further electrons on metals, of which one lies within 4.2 Å of that site or of the ion. Where there is none, or the level (+1/−1) lies over the conduction edge, it's a shallow donor as far as this search shows, and any such trap is at most metastable. Its starts had the ion at or beside its site, so that form and level are for an ion that has had no time to diffuse away. Parting into a neutral vacancy and a distant ion is often lower, and is estimated apart, where both were calculated. That adds the vacancy's formation energy to that of the added ion that is its cell's lowest in r²SCAN, with no interaction or barrier. Charge 0 wasn't searched, since all three traps of one electron that we tested gave it to the band in a larger cell. A hop moves the defect by over 1.5 Å, or changes which anions are bonded to each other. It keeps its charge all the way, and in r²SCAN has a barrier back of at least 0.15 eV. Ways on which the charge leaves for a band weren't aimed at, and don't count. A move of under 2.5 Å counts only if the ion both loses a metal and gains one. Changing places with an O was hardly searched. A hop may only cross the void that it's in, and leaving that can take several times as much, so the lowest doesn't show how mobile it is. Its hops were aimed at places between the film's atoms. Most leave its own site vacant, though an O may move in. Those by way of a second vacancy, which may be far lower, weren't searched. A hop's barrier is r²SCAN's highest saddle over the start, with no zero-point energy or correction for images. Where it has several, those within 0.1 eV of that one were tested too, and some lower ones, as where its prefactor is large. Its rate adds the waiting time over any of them that lengthens the wait by a quarter or more in some method. An untested one may still be the slowest. A rate is along that one way, and counts no time in any minimum but the start. A hop's end may fall further. A single hop may be undone, so these aren't the activation energies of diffusion. Climbing-image nudged elastic bands (NEBs) ran towards the likeliest neighbouring minima. A saddle was sought at each hump, and any that converged was relaxed down both sides, until saddles, or NEBs with no hump, joined the two ends, or a few rounds had run. The lowest hops found are given, with each sort of end in turn. Rates are from harmonic transition-state theory with quantum modes and no thermal expansion, times Skodje and Truhlar's tunnelling factor for a parabolic barrier. A prefactor is one saddle's rate divided by exp(−barrier/kT), so it includes the zero-point energy, which the barrier leaves out. Every method's rate has r²SCAN's prefactor, in which any other mode within 15 cm⁻¹ of zero counts as 15. The modes are the whole cell's, at the lower cutoff. Structures and charges are r²SCAN's. A way that was still unjoined after a few rounds of NEBs was dropped, unless those put it under every joined hop, in which case more were run. In, Ga and Zn count as bonded to O, F or N within 2.65, 2.35 and 2.5 Å, and to Cl within 0.35 more. Two anions are bonded within 2.1 Å, or 2.3 with Cl. A metal's count of O leaves out an added O₂. Its bond to O is broken or made if it passes that length by 0.15 Å on both sides.", "film's_making": "The film is modelled by 8 cubic, periodic and stoichiometric cells of 168 atoms, with no surface and no hydrogen of their own. A learned potential cooled each from a melt, at 10 K/ps from 1,900 to 700 K, in a swollen box that it then released, which left it less dense, with wider voids. r²SCAN relaxed the cells to zero pressure, though a cube keeps a shear stress of about 1 GPa, and aged them: it put a vacancy (neutral, and +2) or a proton at each O, or a hydride beside each metal atom, relaxed, undid that and relaxed again, and kept any form that was over 0.04 eV lower with no O–O or metal–metal bond. A wider search can still find lower ones. A sputtered or ALD film isn't made so, and its structure may differ.", "known_errors": "At 14 sites of seven such defects in two compositions, r²SCAN's search was repeated with about twice the starts and paths. Two, of F and Cl in an O's place, found lower starts and hadn't ended. Of the others' 14 lowest barriers, eight stayed within 0.05 eV, and six fell, by 3 to 23%, so a lower hop is often missed. Converged again in cells four times as large, in r²SCAN at the lower cutoff, 13 barriers moved by 0.06 eV (root mean square; 4% of their mean), and one of them by about 20%. Another, which moves 26 atoms, didn't converge there. At the same structures, 94 r²SCAN barriers, none of them O₂'s, differed in VASP by 0.05 eV (root mean square; 4% of their mean), and the oxide ion's by 9%. Against the RPA at the same structures, 131 barriers of F, Cl, N₂ and the oxide ion differed by 8% in r²SCAN, 4% in HSE06, 5% in DD-PBE0 and 14% in HISS (root mean squares, over their mean of 1.3 eV). These defects' prefactors weren't tested, and nor was the harmonic approximation.", "lab_check": "We know of no measured barrier or rate that is surely this defect's, so these values are unchecked.", "cell": {"atoms": "In24 Ga24 Zn24 O96", "side_Å": 13.98, "film's_density_g/cm³": 4.75}, "site": "cell 8, site 141 (In2Ga), an O that was chosen at random, apart from its cell's others", "charges": [{"charge": "+1", "start": {"it_is": "a fluoride ion", "its_anions": [{"atom": "F", "its_metals_(and_how_many_O_each_has)": "Ga at 1.89 Å (3 O), In at 2.24 Å (4 O)", "Bader_charge_e": -0.8}]}, "search": "18 relaxations at neighbouring places, 13 NEBs and 16 saddles, some of which may be the same", "hops": [{"hop": "F moves to another place", "its_move_Å": 3.01, "its_metals": {"kept": "none", "lost": "InGa", "gained": "In2Zn"}, "from_its_site_at_the_start_and_the_end_Å": [0.2, 2.9], "an_O_ends_within_1_Å_of_where_it_was": false, "saddles_on_the_way": 1, "film's_change": {"furthest_move": "F by 3.01 Å", "move_over_0.5_Å": "1 F, 3 O, 1 Ga and 1 Zn", "bonds_broken": "1 Zn–O", "bonds_made": "1 Ga–O and 2 Zn–O"}, "saddle": {"its_unstable_mode_moves_most": "F", "its_anions": [{"atom": "F", "its_metals_(and_how_many_O_each_has)": "In at 2.25 Å (5 O), In at 2.27 Å (5 O)", "Bader_charge_e": -0.81}], "atoms_within_3.5_Å_of_the_moving_F_xyz": "F 0.00 0.00 0.00; In 0.05 -0.01 2.25; In 2.20 0.51 0.17; O 1.72 -1.32 1.46; O -1.87 0.79 1.80; O 1.41 1.58 1.82; O 2.25 -0.70 -1.51; In 0.87 -2.69 0.07; Zn -2.88 -0.70 1.12; O -0.52 -2.84 -1.48; Ga -1.94 2.51 1.27; O -0.31 -0.53 -3.40; Ga 1.54 -0.20 -3.12", "imaginary_wavenumber_cm⁻¹": 54}, "end": {"it_is": "a fluoride ion", "its_anions": [{"atom": "F", "its_metals_(and_how_many_O_each_has)": "Zn at 2.15 Å (4 O), In at 2.22 Å (5 O), In at 2.27 Å (5 O)", "Bader_charge_e": -0.8}]}, "end_over_the_start_eV": {"r²SCAN": 1.11, "HSE06": 1.21, "DD-PBE0": 1.28, "HISS": 1.42, "HSE06, relaxed": 1.21}, "barrier_eV": {"r²SCAN": 1.42, "HSE06": 1.47, "DD-PBE0": 1.54, "HISS": 1.65, "HSE06, relaxed": 1.48}, "barrier's_range_across_methods": {"eV": 0.23, "percent_of_their_mean": 16}, "zero-point_change_eV": -0.05, "rates": {"100 °C": {"prefactor_THz": 35.0, "log10_of_the_rate_per_second": {"r²SCAN": -5.6, "HSE06": -6.4, "DD-PBE0": -7.3, "HISS": -8.7, "HSE06, relaxed": -6.4}, "range_in_decades": 3.2}, "250 °C": {"prefactor_THz": 29.0, "log10_of_the_rate_per_second": {"r²SCAN": -0.2, "HSE06": -0.7, "DD-PBE0": -1.4, "HISS": -2.4, "HSE06, relaxed": -0.8}, "range_in_decades": 2.3}, "400 °C": {"prefactor_THz": 27.0, "log10_of_the_rate_per_second": {"r²SCAN": 2.8, "HSE06": 2.4, "DD-PBE0": 1.9, "HISS": 1.1, "HSE06, relaxed": 2.4}, "range_in_decades": 1.8}}}], "barriers_of_the_other_hops_that_were_found,_in_r²SCAN_at_the_lower_cutoff_eV": [1.66, 1.91, 2.27, 2.75, 2.85, 3.12]}], "note_on_the_runs": "A run of rough relaxations has up to four, with the time of all and the steps of the longest.", "run_times": ["rough r²SCAN relaxations of a search, in our DFT code, 5 runs (168 atoms): 525 to 1,604 s each on 4 vCPUs (AMD EPYC, Intel Xeon).", "rough r²SCAN bands, with their saddles and descents, in our DFT code, 13 runs (168 atoms): 286 to 3,960 s each on 4 vCPUs (AMD EPYC, AMD EPYC 9755, Intel Xeon).", "r²SCAN saddle search and single point, in our DFT code (168 atoms): 438 s on 8 vCPUs (AMD EPYC 9755).", "single points in HSE06, DD-PBE0, HISS, with the search for lower states, in our DFT code, 2 runs (168 atoms): 44 to 48 s each on one H100.", "HSE06 saddle search and single point, in our DFT code (168 atoms): 41 s on one H100.", "r²SCAN relaxation and single point, in our DFT code (168 atoms): 519 s on 8 vCPUs (AMD EPYC 9755).", "HSE06 relaxation and single point, in our DFT code (168 atoms): 38 s on one H100.", "the whole cell's rough r²SCAN force constants, by finite differences, in our DFT code, 2 runs (168 atoms): 257 to 261 s each on one H100."]}